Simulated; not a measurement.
{"material": "I4/mmm WSi₂(001) on Fm-3m Cs₂PtCl₆(100)", "family": "metals on semiconductors and insulators", "design": {"substrate": "Cs2PtCl6", "film": "WSi2", "fit": 1}, "method": "One abrupt interface between two stoichiometric slabs in vacuum, at 0 K, with the film strained to the substrate. Indices are on the axes of each space group's standard setting. Each crystal was relaxed beforehand in r²SCAN+rVV10 in VASP. The learned potential PET-MAD ranked its faces and endings, and with D3 chose the arrangement, and but for magnetic metals and some other magnets set the film's thinning and inner displacements and each slab's far face, which DFT holds as they are. r²SCAN+rVV10 in our DFT code (PAW, 480 eV, dipole correction) relaxed up to 6 Å on each side of the interface, and the same atoms of each slab alone, for up to three pairs of endings. The values are those of the pair with the highest work of separation less the cost of its two cuts, which is the potential's less what the bare slabs gain in DFT. Band edges are those of the unstrained bulk crystals in HSE06, plus any spin–orbit shift from r²SCAN in VASP, lined up by the atoms' potentials in each slab's middle, and followed to the interface along any field there.", "check_against_measurements": {"summary": "The barriers were compared with published measurements on 249 pairs, whatever face was measured and with a pair's two barriers related by its measured gap, and were 0.45 eV off for electrons and 0.53 for holes (root mean square), with the largest misses on wide gaps. Their differences between two substrates under one metal beat predicting none, though for electrons only narrowly without the gaps of over 5 eV, but those between two metals on one substrate didn't: they were 0.44 eV off against 0.38, though 70% of those measured at 0.2 eV or more had the right sign. The works were compared with those of 62 pairs, mostly from liquid drops on ceramics or glass and then raised by 28% (the median by which the solid metals' calculated surface energies exceed their liquids' measured surface tensions), and were 0.76 J/m² too high on average, most of all on nitrides, SiC and diamond, and their differences were worse than predicting none (1.04 against 0.54 J/m²). The dipole is unchecked. Where two metals' barriers were calculated to differ by 0.65 eV or more, the measured difference was typically a third of that, so a ranking of metals is the calculation's, and may not hold in real contacts. The 25 electron barriers that were calculated at 0.6 eV or less, with 1.5 eV or more for holes, were 0.5 eV too low on average. About a fifth of the library was added after this comparison: most of its magnets, ordered alloys and semimetals, every crystal of over 24 atoms, and those with Pr, Nd or a noble gas. Eleven electron barriers with those metals, seven of them Cr's, were then 0.77 eV off, or 0.43 without Cr on BN, which was 2.2 eV too low. Three more were stopped unfinished.", "properties": {"electron barrier": {"bar": "missed, with an error in a change of substrate of 0.63 eV, against a bar of 0.40 and 1.31 for predicting no change", "least_change_taken_as_resolved": "0.65 eV"}, "hole barrier": {"bar": "missed, with an error in a change of substrate of 0.80 eV, against a bar of 0.40 and 1.71 for predicting no change", "least_change_taken_as_resolved": "0.8 eV"}}, "failed": {"a barrier's change between two metals on one substrate": "an error of 0.44 eV, against a bar of 0.40 and 0.38 for predicting no change", "work of separation": "an error in a change of 1.04 J/m², against a bar of 0.45 and 0.54 for predicting no change"}}, "warnings": ["Nothing tests whether the two crystals would react, or whether this interface could be grown. Other faces, endings or oxygen contents can give very different values."], "caution": "Some of these results are doubtful; see the notes after them.", "substrate": {"formula": "Cs2PtCl6", "space_group": "Fm-3m", "lattice_lengths_A": [10.153, 10.153, 10.153], "face": "(100)", "cells_in_the_ending": 1, "outer_planes_before_relaxing": "CsCl, PtCl₄ at 2.5 Å", "hse06_gap_eV": 3.15, "r2scan_rvv10_gap_without_spin_orbit_coupling_eV": 2.18, "spin_orbit_coupling_included": true, "bare_ionisation_energy_eV": 6.24, "bare_electron_affinity_eV": 3.08}, "film": {"formula": "WSi2", "space_group": "I4/mmm", "lattice_lengths_A": [3.204, 3.204, 7.795], "face": "(001)", "cells_in_the_ending": 1, "outer_planes_before_relaxing": "Si, W at 1.3 Å, Si at 2.6 Å", "note": "The lattice lengths are the unstrained crystal's, and the bare levels the strained film's.", "bare_work_function_eV": 4.6}, "fit": "5 cells of WSi₂(001) on 1 of Cs₂PtCl₆(100), with [2-10] along [011], in 51.5 Å² and 81 atoms; the film is strained by +0.2% and +0.2% in the plane and +0.1% along its normal", "values": {"electron_barrier_eV": 1.4, "hole_barrier_eV": 1.76, "work_of_separation_J_per_m2": 0.31, "shortest_distance_across_A": 2.15, "interface_dipole_eV": 0.12}, "standard_errors": {}, "definitions": {"electron_barrier_eV": "The substrate's conduction edge less the Fermi level.", "hole_barrier_eV": "The Fermi level less the substrate's valence edge.", "work_of_separation_J_per_m2": "The energy to part the interface into two relaxed slabs, with the film still strained.", "shortest_distance_across_A": "The shortest distance between an atom of the substrate and one of the film.", "interface_dipole_eV": "How far joining raises the film's levels against the substrate's, from where a common vacuum level puts them."}, "search": ["the learned potential PET-MAD, with D3's dispersion, relaxed 32 placings, and has a work of separation of 0.28 J/m² for this one", "Cs₂PtCl₆ ends, before relaxing and in one cell of its face, in CsCl, PtCl₄ at 2.5 Å", "WSi₂ ends, before relaxing and in one cell of its face, in Si, W at 1.3 Å, Si at 2.6 Å"], "other_endings": [], "bonding": "shortest distance across 2.15 Å (Si–Cl, the film's atom first); contacts within 1.17 times their covalent radii and 0.7 Å of both atoms' shortest: Si–Cl 1.9 per nm² at 2.15 Å, Si–Cs 3.9 per nm² at 3.58–3.60 Å", "structure": {"cell_A": [[7.179, 0.0, 0.0], [0.0, 7.179, 0.0], [0.0, 0.0, 46.08]], "symbols": "Cs Cl Pt Cl Cl Cl Cl Cl Cs Cs Cl Pt Cl Cl Cl Cl Cl Cs Cs Cl Pt Cl Cl Cl Cl Cl Cs Cs Cl Pt Cl Cl Cl Cl Cl Cs Si W Si Si W Si Si W Si Si W Si Si W Si Si W Si Si W Si Si W Si Si W Si Si W Si Si W Si Si W Si Si W Si Si W Si Si W Si", "substrate_atoms": 36, "positions_from_the_learned_potential_A": [[3.58, 7.18, 6.68], [3.59, 3.58, 6.57], [3.59, 3.59, 8.92], [1.93, 5.23, 8.93], [5.25, 1.94, 8.93], [1.93, 1.93, 8.94], [5.25, 5.24, 8.93], [3.59, 3.59, 11.25], [0.0, 3.59, 11.48], [3.59, 7.17, 11.53], [7.18, 7.18, 11.73], [0.0, 0.0, 14.07], [5.53, 1.65, 14.07], [1.65, 5.53, 14.07], [5.53, 5.53, 14.07], [1.65, 1.65, 14.07], [0.0, 0.0, 16.41], [3.59, -0.0, 16.61], [-0.0, 3.59, 16.61], [3.59, 3.59, 16.81], [3.59, 3.59, 19.15], [1.94, 5.24, 19.15], [5.24, 1.94, 19.15], [1.94, 1.94, 19.15], [5.24, 5.24, 19.15], [3.59, 3.59, 21.49], [0.0, 3.58, 21.64], [3.6, 7.17, 21.7], [0.01, 7.17, 21.92], [0.02, 7.15, 24.26], [5.51, 1.59, 24.3], [1.7, 5.52, 24.25], [5.49, 5.55, 24.28], [1.72, 1.58, 24.31], [0.08, 7.11, 27.08], [0.01, 3.59, 26.22], [5.83, 2.76, 39.51], [6.55, 4.91, 38.24], [5.83, 2.76, 36.99], [6.55, 4.91, 35.68], [5.83, 2.76, 34.4], [6.55, 4.91, 33.11], [5.82, 2.75, 31.81], [6.55, 4.91, 30.55], [5.82, 2.73, 29.31], [0.09, 7.07, 39.51], [0.8, 2.04, 38.24], [0.09, 7.07, 36.99], [0.8, 2.04, 35.68], [0.08, 7.07, 34.4], [0.8, 2.04, 33.11], [0.09, 7.06, 31.81], [0.8, 2.04, 30.55], [0.08, 7.07, 29.27], [2.96, 1.32, 39.51], [3.68, 3.48, 38.24], [2.96, 1.32, 36.99], [3.67, 3.48, 35.68], [2.96, 1.32, 34.4], [3.67, 3.48, 33.11], [2.95, 1.33, 31.81], [3.67, 3.48, 30.55], [2.95, 1.31, 29.28], [4.4, 5.63, 39.51], [5.11, 0.61, 38.24], [4.39, 5.63, 36.99], [5.11, 0.6, 35.68], [4.39, 5.63, 34.4], [5.11, 0.6, 33.11], [4.4, 5.62, 31.81], [5.1, 0.6, 30.56], [4.41, 5.64, 29.28], [1.52, 4.19, 39.51], [2.24, 6.35, 38.24], [1.52, 4.19, 36.99], [2.24, 6.35, 35.68], [1.52, 4.2, 34.4], [2.24, 6.35, 33.11], [1.53, 4.2, 31.81], [2.25, 6.35, 30.55], [1.53, 4.22, 29.31]], "relaxed_positions_A": [[3.58, 7.18, 6.68], [3.59, 3.58, 6.57], [3.59, 3.59, 8.92], [1.93, 5.23, 8.93], [5.25, 1.94, 8.93], [1.93, 1.93, 8.94], [5.25, 5.24, 8.93], [3.59, 3.59, 11.25], [0.0, 3.59, 11.48], [3.59, 7.17, 11.53], [7.18, 7.18, 11.73], [0.0, 0.0, 14.07], [5.53, 1.65, 14.07], [1.65, 5.53, 14.07], [5.53, 5.53, 14.07], [1.65, 1.65, 14.07], [0.0, 0.0, 16.41], [3.59, 0.0, 16.61], [0.0, 3.59, 16.61], [3.59, 3.59, 16.81], [3.59, 3.59, 19.15], [1.94, 5.24, 19.15], [5.24, 1.94, 19.15], [1.94, 1.94, 19.15], [5.24, 5.24, 19.15], [3.59, 3.59, 21.48], [0.0, 3.57, 21.63], [3.6, 7.17, 21.66], [0.01, 7.17, 21.67], [0.01, 7.15, 24.08], [5.52, 1.58, 24.18], [1.69, 5.54, 24.16], [5.53, 5.53, 24.15], [1.68, 1.59, 24.17], [0.07, 7.11, 27.15], [0.02, 3.56, 26.19], [5.83, 2.77, 39.59], [6.55, 4.92, 38.31], [5.83, 2.77, 37.06], [6.54, 4.92, 35.76], [5.83, 2.77, 34.47], [6.54, 4.92, 33.18], [5.83, 2.77, 31.88], [6.52, 4.94, 30.59], [5.82, 2.78, 29.4], [0.09, 7.08, 39.59], [0.8, 2.05, 38.31], [0.09, 7.07, 37.06], [0.8, 2.05, 35.76], [0.08, 7.08, 34.47], [0.8, 2.05, 33.18], [0.08, 7.08, 31.89], [0.82, 2.04, 30.58], [0.08, 7.08, 29.3], [2.96, 1.33, 39.59], [3.67, 3.49, 38.31], [2.96, 1.33, 37.06], [3.67, 3.48, 35.76], [2.95, 1.33, 34.47], [3.67, 3.49, 33.18], [2.95, 1.33, 31.87], [3.67, 3.49, 30.64], [2.97, 1.32, 29.36], [4.39, 5.64, 39.59], [5.11, 0.61, 38.31], [4.39, 5.64, 37.06], [5.11, 0.61, 35.76], [4.39, 5.64, 34.47], [5.11, 0.61, 33.18], [4.39, 5.64, 31.87], [5.12, 0.63, 30.59], [4.37, 5.65, 29.36], [1.52, 4.2, 39.59], [2.24, 6.36, 38.31], [1.52, 4.2, 37.06], [2.24, 6.36, 35.76], [1.52, 4.2, 34.47], [2.24, 6.36, 33.18], [1.51, 4.21, 31.88], [2.22, 6.34, 30.58], [1.52, 4.19, 29.39]], "largest_force_eV_per_A": 0.045}, "notes_on_the_results": {"known_limit": "An outer plane is only partly filled on Cs₂PtCl₆(100) (which keeps CsCl of a plane of Cs₂Cl₂). Such a face's bare levels may be far from a real surface's, and so may the line-up where the crystals hardly bond. The crystals have begun to react or mix, which the values include, where atoms have lost at least half of their shortest bonds to their own crystal and are bonded to the other: 1 Cl of Cs₂PtCl₆ (from Pt to Si). Against measurements of liquid metals on crystals with a gap, this method's works of separation did worse than predicting no change. They are those of ideal, clean faces, and can be many times the measured ones, above all on diamond, SiC and nitrides. Our DFT code often warns that a k-mesh, which is shifted off Γ, lacks the crystal's symmetry. For 107 bulk crystals with that warning, the HSE06 gaps were within 0.1 eV of VASP's. Its effect on the slabs is untested."}, "run_times": ["structure search with the learned potential PET-MAD and D3 (81 atoms): 152 s on 16 vCPUs (AMD EPYC).", "r²SCAN+rVV10 potentials and edges of a bulk crystal in our DFT code (9 atoms): 8 s on 16 vCPUs (AMD EPYC).", "HSE06 band edges of a bulk crystal in our DFT code (9 atoms): 10 s on 16 vCPUs (AMD EPYC).", "r²SCAN+rVV10 relaxation of a slab in our DFT code, 3 runs (36 to 81 atoms): 25 to 134 s each on 16 vCPUs (Intel Xeon).", "r²SCAN+rVV10 single point of a slab in our DFT code, 3 runs (36 to 81 atoms): 30 to 376 s each on 16 vCPUs (AMD EPYC, Intel Xeon)."]}